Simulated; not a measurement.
{"formula": "Sn3O4", "space_group": "Pbam", "property": "lattice thermal conductivity", "of": {"temperature_K": 300}, "method": {"name": "the phonons' Boltzmann equation with three-phonon, four-phonon and isotope scattering, and wave-like tunnelling between branches, on forces from r²SCAN", "program": "The DFT code, phono3py 4.13 and FourPhonon 1.3, with our own scripts for the force constants", "known_error": "In our test of r²SCAN near 300 K on 44 crystals that are bonded in three dimensions, it lay typically 13% above single crystals' measured values and 50% above polycrystals', and one in ten was off by a factor of 2."}, "notes": ["The conductivity is a mean over directions, for the perfect lattice as it is at 0 K, whether or not that survives to this temperature.", "The force constants were fitted to the forces in 100 randomly displaced supercells, with Born charges found by perturbation theory with r²SCAN.", "The strongest bonds set the cubic forces' share, which says little of a loosely held atom.", "The carriers' medians are weighted by the heat that each mode carries, and that of the free path needn't be the product of the other two. These medians follow whichever modes still carry the heat, so more scattering can raise them.", "The carriers' speed along a direction is only its part that way, and the figures that name no direction are of the mean.", "Branches are counted from the lowest at each wavevector.", "The phonons' mesh has 595 wavevectors, and a listed mode's share of the heat is that of all its equivalent wavevectors together. The modes nearest Γ also stand for the longer waves that the mesh misses, so their shares, and those of the lowest frequencies, depend on the mesh.", "Tunnelling between branches is in the conductivity, and is left out of the shares of the heat and of the medians.", "An element's sites are numbered in the order in which the structure lists them.", "Wavevectors q are in the reciprocal axes of the conventional cell.", "The values leave out spin–orbit coupling.", "The remaining notes are on the crystal's structure and ground state.", "The gap in r²SCAN is typically 20 to 30% too narrow, by our tests."], "caution": "The crystal's structure or ground state is in some doubt; see the notes after the results.", "values": {"conductivity_W_per_m_K": 6.3, "conductivity_by_axis_W_per_m_K": {"a": 2.5, "b": 4.2, "c": 12}, "isotopically_pure_conductivity_W_per_m_K": 6.4, "conductivity_in_100_nm_grains_W_per_m_K": 4.4, "conductivity_by_axis_within_one_100_nm_grain_W_per_m_K": {"a": 1.6, "b": 2.9, "c": 8.7}, "frequency_below_which_heat_is_carried_in_100_nm_grains_cm-1": {"50%": 68, "90%": 232}, "percent_of_heat_by_the_lowest_three_branches_in_100_nm_grains": 43, "lattice_thermal_diffusivity_mm2_per_s": 3.1, "isochoric_heat_capacity_MJ_per_m3_K": 2.06, "heat_carriers": {"median_free_path_nm": 35, "median_speed_km_per_s": 2.3, "median_lifetime_ps": 13, "percent_of_heat_capacity_that_carries_half_the_heat": 1.8}, "heat_carriers_along_the_best_direction": {"median_speed_km_per_s": 2.4, "median_lifetime_ps": 12, "percent_of_heat_capacity_that_carries_half_the_heat": 1.5}, "heat_carriers_along_the_worst_direction": {"median_speed_km_per_s": 1.3, "median_lifetime_ps": 23, "percent_of_heat_capacity_that_carries_half_the_heat": 0.41}, "frequency_below_which_heat_is_carried_cm-1": {"50%": 49, "90%": 184}, "percent_of_heat_by_frequency_cm-1": {"0 to 50": 50, "50 to 100": 28, "100 to 150": 9, "150 to 200": 2, "200 to 250": 4, "250 to 300": 2, "over 300": 4}, "percent_of_heat_by_branch": {"1": 16, "2": 17, "3": 23, "4": 6, "5": 8, "6": 5, "7 to 42": 25}, "modes_that_carry_the_most_heat": [{"branch": 3, "at": "q = (1/7, 0, 1/17)", "equivalent_wavevectors": 4, "frequency_cm-1": 37, "speed_km_per_s": 4.9, "lifetime_ps": 51, "percent_of_heat": 3.8}, {"branch": 3, "at": "q = (0, 0, 1/17)", "equivalent_wavevectors": 2, "frequency_cm-1": 34, "speed_km_per_s": 5.3, "lifetime_ps": 71, "percent_of_heat": 3.5}, {"branch": 3, "at": "q = (0, 1/5, 1/17)", "equivalent_wavevectors": 4, "frequency_cm-1": 38, "speed_km_per_s": 3.9, "lifetime_ps": 38, "percent_of_heat": 1.9}, {"branch": 3, "at": "q = (1/7, 1/5, 1/17)", "equivalent_wavevectors": 8, "frequency_cm-1": 42, "speed_km_per_s": 3.1, "lifetime_ps": 28, "percent_of_heat": 1.6}, {"branch": 2, "at": "q = (1/7, 1/5, 1/17)", "equivalent_wavevectors": 8, "frequency_cm-1": 31, "speed_km_per_s": 2.8, "lifetime_ps": 31, "percent_of_heat": 1.5}, {"branch": 3, "at": "q = (0, 1/5, 0)", "equivalent_wavevectors": 2, "frequency_cm-1": 31, "speed_km_per_s": 4.1, "lifetime_ps": 38, "percent_of_heat": 1.4}, {"branch": 1, "at": "q = (1/7, 1/5, 1/17)", "equivalent_wavevectors": 8, "frequency_cm-1": 17, "speed_km_per_s": 2.4, "lifetime_ps": 40, "percent_of_heat": 1.4}, {"branch": 1, "at": "q = (1/7, 0, 0)", "equivalent_wavevectors": 2, "frequency_cm-1": 12, "speed_km_per_s": 1.9, "lifetime_ps": 220, "percent_of_heat": 1.4}], "heat_capacity_weighted_anharmonic_linewidth_percent_of_frequency": 2.2, "cubic_forces_at_classical_thermal_displacements_percent_of_harmonic": 17, "four_phonon_percent_of_heat_carrying_phonons_scattering": 12, "tunnelling_percent_of_conductivity": 4}, "structure": {"cell": {"a": 7.695, "b": 9.302, "c": 3.234}, "sites": [["Sn", "2a", 0, 0, 0], ["Sn", "4h", 0.1054, 0.3164, 0.5], ["O", "4g", 0.1682, 0.1726, 0], ["O", "4h", 0.1219, 0.8959, 0.5]], "relaxed_in": "r²SCAN", "starting_structure": "a guess, made by putting other elements into another crystal's structure, and relaxing or resizing it with learned potentials"}, "ground_state": {"method": "r²SCAN", "program": "dft", "energy_above_hull_meV_per_atom": 118, "magnetic_order": "none"}, "notes_on_the_results": {"notes": ["The conductivity would be 17% higher without four-phonon scattering, and 3% lower in the relaxation-time approximation.", "Our own correction for the longest sound waves, which phono3py's mesh samples poorly, gives 9% of the conductivity.", "The grains' walls are taken to scatter every phonon. The conductivity in grains includes 0.28 W/(m K) of tunnelling, which was calculated again with the walls' scattering added to the modes' widths. The values by axis within one grain include tunnelling.", "Tunnelling isn't calculated again for the mean values without four-phonon scattering and with one isotope of each element, but is held at 0.28 W/(m K).", "By the fitted force constants, the lowest optical mode at Γ is 56 cm⁻¹, moving the atoms mostly along b, with 90% of its kinetic energy on Sn (69% on Sn2 and 21% on Sn1) and 10% on O; and the lowest mode of the waves that double the cell, at q = (1/2, 1/2, 0), is 29 cm⁻¹, with 87% of its kinetic energy on Sn (52% on Sn2 and 35% on Sn1) and 13% on O. Under 40 cm⁻¹ the fit can be off by tens of cm⁻¹, and can hide a weak instability. A mode can be low because its atoms are heavy, so these shares needn't show which atom is held most loosely.", "A separate calculation of its harmonic spectrum, by frozen waves, found no imaginary mode at its own wavevectors.", "The remaining notes are on the crystal's structure and ground state.", "Another structure of this formula, one built by analogy with a form of Pb₃O₄, in space group P4_2/mbc, lies 81 meV per atom below the crystal."]}, "run_times": {"this_property": ["Drawing of randomly displaced supercells: 2 s on 4 vCPUs (AMD EPYC).", "r²SCAN single point, 92 runs: from 5 s (42 atoms, 10 k-points) to 22 s (70 atoms, 10 k-points) on 16 vCPUs, summing to 19 min.", "r²SCAN single point, 12 runs: from 16 s (42 atoms, 2×2×2 k-mesh) to 23 s (56 atoms, 5 k-points) on 4 vCPUs (AMD EPYC), summing to 3.7 min.", "r²SCAN DFPT permittivity and Born charges with their ground state (14 atoms, 96 k-points, further k-points of its own for the field's response): 26 s on 16 vCPUs (AMD EPYC).", "phono3py and FourPhonon, phonon Boltzmann transport with three-phonon scattering and randomly sampled four-phonon processes, after a fit of force constants to given forces (14 atoms, 595 three-phonon q-points): 3.0 min on 16 vCPUs (Intel Xeon).", "Together these used 6.3 vCPU-hours."]}}